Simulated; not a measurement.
{"formula": "CuP15", "space_group": "P-1", "property": "orbital make-up of the electronic states", "method": {"name": "r²SCAN+rVV10, with Löwdin's projections of the states", "program": "our DFT code", "known_error": "In our tests on 61 crystals, our DFT code and VASP agreed within 0.05 eV on a centre and 1 point on a share nine times in ten, but another choice of orbitals often changes a share by 10 to 60% of itself, and typically moves a centre by 0.1 eV, or by 0.3 for an early metal's d and 0.7 for a metal's p."}, "notes": ["Our DFT code projects the states on free atoms' orbitals, made orthogonal by Löwdin's method, and our own script averages over energy, so counts and shares are approximate.", "A shell's centre is the mean energy of the middle 80% of its filled states, over all its element's atoms, and its marks are the means around their 10% and 90% points. Its count includes its share of the bonds, so a formally empty shell has one too.", "Energies are from the valence-band top, and states are counted down to −12 eV, or −17 for P 3p. A shell may have gaps between its marks, so its centre is a mean and needn't be a level. Weight in a distant band can pull a mark far out, and the centre too.", "The shares of the highest filled and the lowest empty state are means over any states that are degenerate with them. Those within 0.3 eV can differ, since a flatter band nearby can outweigh that state.", "The rest of the states lies in shells that aren't named, such as most elements' outer s, or in no orbital, as between the atoms. Most metals' empty p shells aren't projected on, so their neighbours' counts and shares take in part of that weight.", "The remaining notes are on the crystal's structure and ground state.", "The gap in r²SCAN+rVV10 is typically 20 to 30% too narrow, by our tests."], "values": {"filled_shells": {"Cu 3d": {"electrons_per_atom": 9.7, "centre_eV": -2.53, "lower_mark_eV": -3.9, "upper_mark_eV": -1.3}, "P 3p": {"electrons_per_atom": 3.3, "centre_eV": -4.18, "lower_mark_eV": -10.3, "upper_mark_eV": -1.0}}, "shares_within_0.3_eV_of_the_valence_band_top_percent": {"P 3p": 82, "Cu 3d": 10, "the rest": 9}, "shares_within_0.3_eV_of_the_conduction_band_bottom_percent": {"P 3p": 73, "Cu 3d": 1, "the rest": 25}, "shares_of_the_highest_filled_state_percent": {"P 3p": 81, "Cu 3d": 12, "the rest": 8}, "shares_of_the_lowest_empty_state_percent": {"P 3p": 70, "the rest": 29}}, "structure": {"cell": {"a": 6.981, "b": 8.866, "c": 10.96, "alpha": 101.86, "beta": 97.26, "gamma": 105.4}, "sites": [["Cu", "2i", 0.129, 0.2741, 0.4928], ["P", "2i", 0.0593, 0.4493, 0.2167], ["P", "2i", 0.0404, 0.8353, 0.3623], ["P", "2i", 0.1047, 0.658, 0.6455], ["P", "2i", 0.111, 0.2277, 0.841], ["P", "2i", 0.161, 0.837, 0.0756], ["P", "2i", 0.1881, 0.0902, 0.1617], ["P", "2i", 0.1862, 0.4904, 0.8987], ["P", "2i", 0.2466, 0.6822, 0.3429], ["P", "2i", 0.2557, 0.0893, 0.3668], ["P", "2i", 0.2947, 0.8848, 0.7806], ["P", "2i", 0.3278, 0.5299, 0.6034], ["P", "2i", 0.4063, 0.7825, 0.205], ["P", "2i", 0.4457, 0.5481, 0.8], ["P", "2i", 0.4755, 0.1925, 0.1055], ["P", "2i", 0.4592, 0.9913, 0.6473]], "relaxed_in": "r²SCAN+rVV10", "starting_structure": "a guess, made by putting other elements into another crystal's structure, and relaxing or resizing it with learned potentials"}, "ground_state": {"method": "r²SCAN+rVV10", "program": "our DFT code", "energy_above_hull_meV_per_atom": 30, "magnetic_order": "none"}, "run_times": {"this_property": ["Our DFT code, r²SCAN+rVV10 single point with density of states (32 atoms, 36 k-points, 378-point k-mesh for the density of states): 1.9 min on 16 vCPUs (AMD EPYC)."]}}